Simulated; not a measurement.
{"series": "Ordered monolayers: R = 11-hydroxyundecyl; bare rutile TiO₂(110); 5.23 molecules per nm²", "what_changes": "the head", "about": "These values are gathered from the members' own records, and the series may have further members that aren't given here. A pair of members is compared in the methods that have both. The methods disagree on it if two put it in opposite orders, each by more than any stated margin, and it's otherwise too close to tell if one is within that margin. Signs are counted likewise. A percentage is null where the mean size is within the margin. Agreement between methods doesn't show that they're right.", "quantities": [{"quantity": "the energy of the equation, per molecule, in eV", "methods_and_checks": ["Plane-wave PAW DFT in VASP 6.6.1, at 0 K with no vibrations. rev-vdW-DF2 relaxed the structures, and r²SCAN+rVV10, optB88-vdW and BEEF-vdW are single points on those. These calculations missed our marks against measured monolayers, as their changes of work function are off by 69 to 87%, mostly too negative, and their energies are unchecked. A second, harder search of 55 random layers found a packing over 0.1 eV lower for 3 of them, by up to 0.3 eV (16%). It moved their changes of work function, which depend strongly on the packing, by about 0.14 eV (12%) on average, and by up to 1.6 eV."], "members": [{"member": "R–COOH → RCOO* + H*", "note": "Not every molecule has a bond to the face, going by distances. Protons moved as it relaxed. In each cell the molecules have given 1 to the face, where by the equation they give 2. The values are of the relaxed structure.", "rev-vdW-DF2": -2.33, "r²SCAN+rVV10": -2.48, "optB88-vdW": -2.84, "BEEF-vdW": -1.71}, {"member": "R–PO(OH)₂ → RPO₃H* + H*", "note": "Not every molecule has a bond to the face, going by distances. Protons moved as it relaxed. In each cell the molecules have given 1 to the face, where by the equation they give 2. The values are of the relaxed structure.", "rev-vdW-DF2": -2.85, "r²SCAN+rVV10": -3.01, "optB88-vdW": -3.38, "BEEF-vdW": -2.11}, {"member": "R–SH → RS* + H*", "note": "Not every molecule has a bond to the face, going by distances. Protons moved as it relaxed. In each cell the molecules have given 1 to the face, where by the equation they give 2. The values are of the relaxed structure.", "rev-vdW-DF2": -1.57, "r²SCAN+rVV10": -1.65, "optB88-vdW": -2.04, "BEEF-vdW": -1.02}], "agreement": {"margin": 0.1, "all methods": {"on_each_member's_sign": {"agree": 3, "disagree": 0}, "on_each_pair's_order": {"agree": 3, "disagree": 0}}, "r²SCAN+rVV10 against rev-vdW-DF2": {"on_each_member's_sign": {"agree": 3, "disagree": 0}, "on_each_pair's_order": {"agree": 3, "disagree": 0}, "mean_difference": -0.13, "mean_absolute_difference_as_percent_of_the_mean_size": 5.8, "mean_absolute_difference_in_changes_between_members_as_percent_of_their_mean_size": 6.2}, "optB88-vdW against rev-vdW-DF2": {"on_each_member's_sign": {"agree": 3, "disagree": 0}, "on_each_pair's_order": {"agree": 3, "disagree": 0}, "mean_difference": -0.503, "mean_absolute_difference_as_percent_of_the_mean_size": 22.4, "mean_absolute_difference_in_changes_between_members_as_percent_of_their_mean_size": 4.7}, "BEEF-vdW against rev-vdW-DF2": {"on_each_member's_sign": {"agree": 3, "disagree": 0}, "on_each_pair's_order": {"agree": 3, "disagree": 0}, "mean_difference": 0.637, "mean_absolute_difference_as_percent_of_the_mean_size": 28.3, "mean_absolute_difference_in_changes_between_members_as_percent_of_their_mean_size": 14.8}}}, {"quantity": "the change of work function, in eV", "methods_and_checks": ["Plane-wave PAW DFT in VASP 6.6.1, at 0 K with no vibrations. rev-vdW-DF2 relaxed the structures, and r²SCAN+rVV10, optB88-vdW and BEEF-vdW are single points on those. These calculations missed our marks against measured monolayers, as their changes of work function are off by 69 to 87%, mostly too negative, and their energies are unchecked. A second, harder search of 55 random layers found a packing over 0.1 eV lower for 3 of them, by up to 0.3 eV (16%). It moved their changes of work function, which depend strongly on the packing, by about 0.14 eV (12%) on average, and by up to 1.6 eV."], "members": [{"member": "R–COOH → RCOO* + H*", "note": "Not every molecule has a bond to the face, going by distances. Protons moved as it relaxed. In each cell the molecules have given 1 to the face, where by the equation they give 2. The values are of the relaxed structure.", "rev-vdW-DF2": -2.52, "r²SCAN+rVV10": -2.56, "optB88-vdW": -2.51, "BEEF-vdW": -2.41}, {"member": "R–PO(OH)₂ → RPO₃H* + H*", "note": "Not every molecule has a bond to the face, going by distances. Protons moved as it relaxed. In each cell the molecules have given 1 to the face, where by the equation they give 2. The values are of the relaxed structure.", "rev-vdW-DF2": -0.24, "r²SCAN+rVV10": -0.22, "optB88-vdW": -0.23, "BEEF-vdW": -0.15}, {"member": "R–SH → RS* + H*", "note": "Not every molecule has a bond to the face, going by distances. Protons moved as it relaxed. In each cell the molecules have given 1 to the face, where by the equation they give 2. The values are of the relaxed structure.", "rev-vdW-DF2": 0.88, "r²SCAN+rVV10": 0.93, "optB88-vdW": 0.89, "BEEF-vdW": 0.95}], "agreement": {"margin": 0.3, "all methods": {"on_each_member's_sign": {"agree": 2, "disagree": 0, "too_close_to_tell": 1}, "on_each_pair's_order": {"agree": 3, "disagree": 0}}, "r²SCAN+rVV10 against rev-vdW-DF2": {"on_each_member's_sign": {"agree": 2, "disagree": 0, "too_close_to_tell": 1}, "on_each_pair's_order": {"agree": 3, "disagree": 0}, "mean_difference": 0.01, "mean_absolute_difference_as_percent_of_the_mean_size": 3.0, "mean_absolute_difference_in_changes_between_members_as_percent_of_their_mean_size": 2.6}, "optB88-vdW against rev-vdW-DF2": {"on_each_member's_sign": {"agree": 2, "disagree": 0, "too_close_to_tell": 1}, "on_each_pair's_order": {"agree": 3, "disagree": 0}, "mean_difference": 0.01, "mean_absolute_difference_as_percent_of_the_mean_size": 0.8, "mean_absolute_difference_in_changes_between_members_as_percent_of_their_mean_size": 0.0}, "BEEF-vdW against rev-vdW-DF2": {"on_each_member's_sign": {"agree": 2, "disagree": 0, "too_close_to_tell": 1}, "on_each_pair's_order": {"agree": 3, "disagree": 0}, "mean_difference": 0.09, "mean_absolute_difference_as_percent_of_the_mean_size": 7.4, "mean_absolute_difference_in_changes_between_members_as_percent_of_their_mean_size": 1.2}}}]}